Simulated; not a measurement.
{"formula": "CsGeON", "space_group": "Pca2_1", "property": "band gap", "method": {"name": "HSE06, without phonons or spin–orbit coupling, but for the values that name the coupling", "program": "dft", "known_error": "In our tests on crystals other than halides to which it gave 4 to 6 eV, HSE06 missed 14 measured band gaps by 0.4 eV on average, nearly always too narrow, and 28 edges of absorption by as much, either way."}, "notes": ["HSE06's band edges were sought on its k-mesh, at points where the ground state's bands lie at or near their edges, and where its own levels pointed to a narrower gap. So a place that symmetry doesn't fix is usually taken from those bands, and is only rough.", "Coordinates of k are in the reciprocal axes of the conventional cell."], "values": {"band_gap_eV": 4.19, "gap_type": "indirect, but nearly direct", "valence_top_at": "near k = (0.1, 0.5, 0.02)", "conduction_bottom_at": "Γ", "least_direct_gap_eV": 4.22, "least_direct_gap_at": "Γ", "band_gap_with_spin_orbit_eV": 4.19}, "structure": {"cell": {"a": 5.871, "b": 9.493, "c": 5.325}, "sites": [["Cs", "4a", 0.0292, 0.1525, 0], ["Ge", "4a", 0.0958, 0.5762, 0.0309], ["O", "4a", 0.0427, 0.7553, 0.9987], ["N", "4a", 0.1285, 0.5304, 0.3726]], "relaxed_in": "r²SCAN", "starting_structure": "a guess, made by putting other elements into another crystal's structure, and relaxing or resizing it with learned potentials"}, "ground_state": {"method": "r²SCAN", "program": "dft", "energy_above_hull_meV_per_atom": 0, "band_gap_eV": 3.28, "magnetic_order": "none"}, "notes_on_the_results": {"notes": ["Spin–orbit coupling doesn't change the gap in r²SCAN on this structure, and so is taken not to change HSE06's."]}, "run_times": {"this_property": ["HSE06 single point with band energies (16 atoms, 18 k-points, bands at 7 k-points): 9 s on 16 vCPUs (AMD EPYC).", "r²SCAN+SOC single point with band energies (16 atoms, 36 k-points, with a search for the band edges over many further k-points): 1.9 min on 16 vCPUs (Intel Xeon).", "Together these used 33 vCPU-minutes.", "Of these, the runs added for a study of the band edges with spin–orbit coupling (methods run: r²SCAN+SOC) used 31 vCPU-minutes.", "A calculation may also rest on runs that weren't added for it."]}}